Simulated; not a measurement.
{"title": "Ordered monolayers of R–NH₂ (R = phenyl) on bare Cu(100)", "method": "Plane-wave PAW DFT in VASP 6.6.1, at 0 K with no vibrations. rev-vdW-DF2 relaxed the structures, and r²SCAN+rVV10, optB88-vdW and BEEF-vdW are single points on those. The three vdW-DFs use VASP's recommended PAW datasets at 500 eV, and r²SCAN+rVV10 harder ones at 600 eV. The single points have real-space projectors, a dipole correction and on a metal a finer mesh of k-points than the relaxations. Smearing is Gaussian, of 0.15 eV on a metal and otherwise 0.03, and energies are extrapolated to none. At each density, rigid molecules with extended chains were packed from random starts, the learned potential PET-MAD-S with D3 relaxed and varied the best of those, and DFT relaxed the lowest few. The free molecule is the lowest of up to four conformers, with its chain extended.", "known_errors": "This kind of calculation missed our marks against measured monolayers, each of which was compared at its measured density, or else at the one with the lowest energy per molecule. For 33 layers the change of work function was off by 0.5 to 0.6 eV (69 to 87%, by the functional), mostly too negative, which is about as poor as guessing one value. Only 8 of those were measured from a clean face, and there rev-vdW-DF2 was off by 0.4 eV (56%). The tilts of 22 were off by 23° (109%), mostly too large. The thicknesses of 13 were off by 18%, and the densities of 18 by 19%, both mostly too small. The energies are unchecked. A second, harder search of 55 random layers found a packing over 0.1 eV lower for 3 of them, by up to 0.3 eV (16%). It moved their changes of work function, which depend strongly on the packing, by about 0.14 eV (12%) on average, and by up to 1.6 eV. Finer k-points moved 16 layers' energies by at most 0.02 eV (0.3% on average). The layer is a perfect crystal with at most three molecules in its cell, on a flat face. So small a cell can space the heads unevenly, which overstates a layer's crowding. A real layer has disordered chains, domains and pinholes, and may rebuild the face, as thiolates do on Cu, Ag and Au by binding adatoms. The search started from the stated form of the head, with acidic protons free to move, so another form may be lower. No barrier to forming the layer, or to its falling apart, was calculated. The energies leave out the entropy that a gas loses on binding, and any solvent, so they don't by themselves say which density forms. ", "face": {"name": "bare Cu(100)", "made": "The slab was cut from the bulk crystal, with 4 atomic layers. The lowest 2 are held at the bulk's places. It keeps the lattice constants of r²SCAN+rVV10, and was relaxed again in each layer's own cell."}, "molecule": {"formula": "C₆H₇N", "smiles": "Nc1ccccc1", "R": "phenyl"}, "equation": "R–NH₂ → RNH₂*", "notation": "* marks what is on the face, and a negative energy is downhill from the clean face and the gas. A tilt is from the face's normal, and the thickness runs from the clean face's highest atom to each molecule's highest, both other than H, and is averaged over the cell's molecules. The change of work function is that of the vacuum level over the face, against that under the slab.", "layers": [{"molecules_per_nm²": 5.26, "area_per_molecule_Å²": 19.0, "molecules_in_the_cell": 2, "k_points": "6×8", "energy_of_the_equation_per_molecule_eV": {"rev-vdW-DF2": -0.79, "r²SCAN+rVV10": -0.91, "optB88-vdW": -0.96, "BEEF-vdW": -0.56}, "energy_per_area_in_rev-vdW-DF2_eV_per_nm²": -4.2, "change_of_work_function_eV": {"rev-vdW-DF2": -1.57, "r²SCAN+rVV10": -1.62, "optB88-vdW": -1.54, "BEEF-vdW": -1.49}, "work_function_of_the_clean_slab_eV": {"rev-vdW-DF2": 4.81, "r²SCAN+rVV10": 4.67, "optB88-vdW": 4.83, "BEEF-vdW": 4.74}, "tilt_of_each_tail_degrees": [72, 65], "thickness_Å": 6.2, "each_molecule's_bonds_to_the_face_Å": ["none", "N–Cu 2.22"], "packings_relaxed_with_the_potential": 78, "DFT's_other_packings_above_it_eV_per_molecule": [0.03, 0.11], "notes_on_the_results": {"doubts": ["Not every molecule has a bond to the face, going by distances."]}}, {"molecules_per_nm²": 4.51, "area_per_molecule_Å²": 22.2, "molecules_in_the_cell": 2, "k_points": "5×7", "energy_of_the_equation_per_molecule_eV": {"rev-vdW-DF2": -0.9, "r²SCAN+rVV10": -1.04, "optB88-vdW": -1.08, "BEEF-vdW": -0.54}, "energy_per_area_in_rev-vdW-DF2_eV_per_nm²": -4.1, "change_of_work_function_eV": {"rev-vdW-DF2": -1.31, "r²SCAN+rVV10": -1.35, "optB88-vdW": -1.27, "BEEF-vdW": -1.22}, "work_function_of_the_clean_slab_eV": {"rev-vdW-DF2": 4.81, "r²SCAN+rVV10": 4.65, "optB88-vdW": 4.83, "BEEF-vdW": 4.73}, "tilt_of_each_tail_degrees": [55, 42], "thickness_Å": 5.9, "each_molecule's_bonds_to_the_face_Å": ["none", "N–Cu 2.18"], "packings_relaxed_with_the_potential": 80, "DFT's_other_packings_above_it_eV_per_molecule": [0.0, 0.1], "notes_on_the_results": {"doubts": ["Not every molecule has a bond to the face, going by distances."]}}, {"molecules_per_nm²": 3.94, "area_per_molecule_Å²": 25.4, "molecules_in_the_cell": 2, "k_points": "5×7", "energy_of_the_equation_per_molecule_eV": {"rev-vdW-DF2": -0.91, "r²SCAN+rVV10": -1.05, "optB88-vdW": -1.08, "BEEF-vdW": -0.61}, "energy_per_area_in_rev-vdW-DF2_eV_per_nm²": -3.6, "change_of_work_function_eV": {"rev-vdW-DF2": -1.16, "r²SCAN+rVV10": -1.2, "optB88-vdW": -1.13, "BEEF-vdW": -1.06}, "work_function_of_the_clean_slab_eV": {"rev-vdW-DF2": 4.82, "r²SCAN+rVV10": 4.66, "optB88-vdW": 4.83, "BEEF-vdW": 4.74}, "tilt_of_each_tail_degrees": [57, 47], "thickness_Å": 5.6, "each_molecule's_bonds_to_the_face_Å": ["N–Cu 2.17", "none"], "packings_relaxed_with_the_potential": 78, "DFT's_other_packings_above_it_eV_per_molecule": [0.03, 0.07], "notes_on_the_results": {"doubts": ["Not every molecule has a bond to the face, going by distances."]}}], "between_the_densities": {"molecules_per_nm²_with_the_lowest_energy_per_molecule": {"rev-vdW-DF2": 3.94, "r²SCAN+rVV10": 3.94, "optB88-vdW": 3.94, "BEEF-vdW": 3.94}, "one_density_is_within_0.05_eV_of_the_lowest_in_every_method": true, "energy_of_each_added_molecule_eV": {"from 3.94 to 4.51 per nm²": {"rev-vdW-DF2": -0.8, "r²SCAN+rVV10": -1.0, "optB88-vdW": -1.1, "BEEF-vdW": -0.1}, "from 4.51 to 5.26 per nm²": {"rev-vdW-DF2": -0.1, "r²SCAN+rVV10": -0.1, "optB88-vdW": -0.3, "BEEF-vdW": -0.7}}, "note": "An added molecule's energy is a small difference between two layers, which magnifies their errors several times."}, "structure_of_one_layer": {"molecules_per_nm²": 4.51, "cell_Å": [[-7.552, 2.518, 0.0], [-2.518, -5.035, 0.0], [0.0, 0.0, 30.0]], "atoms_Å": ["Cu -6.29 -1.26 1.00 held", "Cu -5.04 0.00 2.78 held", "Cu -3.78 1.25 4.61", "Cu -5.03 -2.51 6.40", "Cu -6.29 1.26 1.00 held", "Cu -7.55 -2.52 2.78 held", "Cu -6.30 -1.25 4.61", "Cu -5.04 -0.01 6.42", "Cu -3.78 -1.26 1.00 held", "Cu -2.52 0.00 2.78 held", "Cu -3.76 -3.80 4.66", "Cu -2.52 -2.48 6.41", "Cu -3.78 1.26 1.00 held", "Cu -5.04 -2.52 2.78 held", "Cu -3.77 -1.26 4.61", "Cu -2.56 0.01 6.43", "Cu -1.26 -1.26 1.00 held", "Cu 0.00 0.00 2.78 held", "Cu -8.83 -1.27 4.66", "Cu -7.56 -0.03 6.42", "Cu -3.78 -3.78 1.00 held", "Cu -2.52 -2.52 2.78 held", "Cu -1.23 -1.24 4.67", "Cu -0.03 -0.00 6.67", "Cu -8.81 -1.26 1.00 held", "Cu -7.55 0.00 2.78 held", "Cu -6.31 1.28 4.66", "Cu -7.52 -2.53 6.39", "N -3.59 -1.94 9.64", "C -4.65 -2.37 10.42", "C -5.64 -3.21 9.87", "C -6.63 -3.77 10.68", "C -6.67 -3.50 12.06", "C -5.69 -2.66 12.60", "C -4.70 -2.09 11.80", "H -3.81 -1.74 8.65", "H -3.00 -1.20 10.04", "H -5.61 -3.45 8.80", "H -7.38 -4.42 10.24", "H -7.45 -3.94 12.68", "H -5.71 -2.43 13.67", "H -3.94 -1.44 12.24", "N -7.23 2.76 8.80", "C -7.61 1.85 9.85", "C -7.41 0.47 9.70", "C -7.74 -0.40 10.74", "C -8.30 0.09 11.92", "C -8.51 1.46 12.07", "C -8.15 2.34 11.04", "H -7.51 3.73 9.05", "H -6.20 2.77 8.70", "H -6.96 0.09 8.77", "H -7.55 -1.47 10.63", "H -8.56 -0.61 12.72", "H -8.93 1.86 12.99", "H -8.27 3.41 11.18"]}, "run_times": ["rev-vdW-DF2 relaxation of a molecule in VASP, with the learned potential PET-MAD-S choosing the steps (14 atoms): 173 s on 32 vCPUs (AMD EPYC).", "single points of a molecule in VASP, in rev-vdW-DF2, optB88-vdW, BEEF-vdW (14 atoms): 214 s on 32 vCPUs (AMD EPYC).", "single points of a molecule in VASP, in r²SCAN+rVV10 (14 atoms): 139 s on 32 vCPUs (AMD EPYC).", "search over packings with the learned potential PET-MAD-S and D3, 3 runs (52 to 60 atoms): 300 to 355 s each on 32 vCPUs (AMD EPYC, Intel Xeon).", "rev-vdW-DF2 relaxation in VASP, with the learned potential PET-MAD-S choosing the steps, 9 runs (52 to 60 atoms): 1,175 to 3,624 s each on 32 vCPUs (AMD EPYC).", "rev-vdW-DF2 relaxation in VASP, with the learned potential PET-MAD-S choosing the steps, 8 runs (24 to 32 atoms): 629 to 1,088 s each on 16 vCPUs (AMD EPYC).", "single points in VASP, in rev-vdW-DF2, optB88-vdW, BEEF-vdW, 5 runs (52 to 60 atoms): 985 to 2,085 s each on 32 vCPUs (AMD EPYC, Intel Xeon).", "single points in VASP, in rev-vdW-DF2, optB88-vdW, BEEF-vdW, 5 runs (24 to 32 atoms): 1,375 to 3,294 s each on 16 vCPUs (AMD EPYC).", "single points in VASP, in r²SCAN+rVV10, 6 runs (24 to 60 atoms): 1,040 to 5,419 s each on 32 vCPUs (AMD EPYC, Intel Xeon).", "single points in VASP, in rev-vdW-DF2, with spin, 3 runs (52 to 60 atoms): 548 to 596 s each on 32 vCPUs (AMD EPYC, Intel Xeon)."]}